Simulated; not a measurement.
{"property": "binding of a point defect to a dislocation", "host": "W", "host_structure": "bcc", "dislocation": "1/2⟨111⟩ 71° mixed dislocation", "burgers_vector": "1/2⟨111⟩, 2.73 Å long", "line": "⟨111⟩", "glide_plane": "{110}", "defect": "interstitial O", "series": ["Interstitials at the 1/2⟨111⟩ 71° mixed dislocation in W, by defect", "Interstitial O at the dislocations of W, by dislocation", "Interstitial O at the 1/2⟨111⟩ 71° mixed dislocation in bcc elements, by host"], "definition": "The defect's energy in the perfect crystal less that at its best place found at the core, each over the same cell without it, so that a positive value means attraction. The defect is defined by the atoms added and removed, and may take any shape.", "cell": "A periodic cell of 609 atoms, 8.2 Å long along the line, has two straight dislocations of opposite sign. Each lies 22 Å from the nearest other, and the cell was strained to cancel its mean normal stresses across the line, which leaves shear stresses of up to 0.9 GPa. One dislocation takes the defect.", "method": "Plane-wave PAW DFT in our DFT code, at 0 K, with no vibrations or spin–orbit coupling. Every run has a cutoff of 330 eV (the middle of its fade, and below the program's default for many elements), with our DFT code's larger frozen core for W, and Gaussian smearing of 0.25 eV. PBEsol relaxed the structures, at its own lattice. The values in r²SCAN and RPBE are single points on those, scaled to each one's own volume. Each supercell's energy follows our DFT code's search for lower electronic states, magnetic ones included. The reference is a perfect supercell of 216 atoms with the same length along the line. Forces are under 0.02 eV/Å, with the atoms over 11 Å across the line from the defect held, on a 1×1×2 k-mesh that is shifted by a quarter step. Half-shifted meshes of 2×2×8 and 3×3×8 in the two cells, run from the same moments with no new search, change PBEsol's binding by -0.01 eV, which is added to each method's value. They also decide between places within 0.08 eV.", "search": "At the core the learned potential PET-MAD made 88 relaxations, from unlike hollows and other places and from random leaps. DFT relaxed 4 structures: the lowest of those. The perfect crystal was searched likewise, with 4 in DFT.", "known_errors": "This kind of calculation narrowly missed its check against measurements. r²SCAN gave 9 of 13 bindings within a factor of 1.5 (median error 18%), while H in Al, N in Fe, O in Ta and Ag in Al were 36 to 70% too weak. Differences between like cases had 13 of 16 signs right, but a median error of 53%, where 50% was allowed. That covers only the hosts Al, Fe, Ni, Cu, Ag, Ta and W. In a test with embedded-atom potentials, this cell bound a vacancy 9% more strongly in W and 9% more strongly in Fe than a cell over twice as wide. In 5 DFT repeats, a line at least half as long again changed the binding by 0.015 eV (3%) on average. In 11 random cases, a search twice as wide and from another seed changed none by over 0.03 eV (3%). On nine bindings in Al, Cu, Mo and W, eight of them in smaller cells, r²SCAN in VASP differed by 0.012 eV (2%) on average, and by at most 0.035 eV (9%). On 27 in Al, Nb and Ta it differed by 0.029 eV (4%) on average, and most for Fe, whose moments differed too: by 0.12 eV (14%) in Ta, and by 0.23 eV in Nb, where our DFT code found no binding. In 58 tests of r²SCAN, PBEsol and RPBE on small cells, these settings gave forces within 0.5% of those at 600 eV with the default cores.", "binding_energy_eV": {"PBEsol": 2.78, "r²SCAN": 2.86, "RPBE": 2.67}, "agreement": "All find attraction. They span 0.19 eV, or 7% of their mean size.", "structures_in_PBEsol": {"about": "Of the main states. Atoms are given in Å from the guest, with z along the line, and at the core y normal to {110}. The crystal's nearest neighbours are 2.73 Å apart. An interstitial's clean site is the six nearest atoms of the clean cell. A Löwdin charge depends on its basis, and suits only a comparison of the two places.", "clean_core": {"atoms_unlike_the_crystal's_by_common_neighbour_analysis_in_2.73_ang_of_line": {"other": 4}}, "at_the_core": {"ang_from_the_core's_middle": 2.0, "side": "away from the extra half-plane (stretched)", "clean_site's_Voronoi_volume_percent_over_the_crystal's": 9.0, "nearest_atoms": "4 W at 2.05–2.10 Å", "host_atoms_that_moved_over_0.3_bonds": 0, "Lowdin_charge_e": -0.57, "moment_added_to_the_cell_muB": 0.0, "atoms": ["O 0.00 0.00 0.00", "W -1.58 -0.14 1.29", "W -1.42 -0.12 -1.52", "W 0.31 2.00 0.53", "W 2.09 -0.14 -0.23", "W -0.89 -2.54 0.09", "W 0.30 2.02 -2.27", "W 1.46 -2.53 0.96", "W 2.05 -0.13 2.55", "W -2.56 2.12 -0.53", "W 1.45 -2.50 -1.77", "W 1.95 -0.10 -2.95", "W -0.88 -2.48 -2.65", "W 0.29 1.95 3.23", "W -0.89 -2.49 2.81", "W 3.11 2.12 -1.18", "W -2.56 2.12 2.21", "W 3.12 2.11 1.55", "W -3.27 -2.32 -0.75"]}, "in_the_perfect_crystal": {"nearest_atoms": "4 W at 1.94–1.95 Å", "host_atoms_that_moved_over_0.3_bonds": 0, "Lowdin_charge_e": -0.46, "moment_added_to_the_cell_muB": 0.0, "atoms": ["O 0.00 0.00 0.00", "W 1.11 -0.60 -1.47", "W -1.77 -0.60 0.53", "W 1.08 -0.64 1.48", "W -0.35 1.84 -0.51", "W -1.62 -0.58 -2.30", "W -0.30 1.70 2.32", "W -0.31 -2.84 -0.46", "W 2.31 1.70 0.48", "W -2.90 1.67 -1.36", "W -0.30 1.67 -3.19", "W -2.89 1.68 1.38", "W -1.59 -0.56 3.20", "W 2.28 1.68 -2.27", "W -0.31 -2.81 2.28", "W 2.29 -2.81 0.46", "W 3.58 -0.57 -0.44"]}}, "run_times": ["PBEsol relaxation of the host alone in the dipole's cell, with a search for lower electronic states, in our DFT code (609 atoms): 134 s on one H200.", "a search of a defect's sites and shapes, with the learned potential PET-MAD, 2 runs (216 to 609 atoms): 247 to 655 s each on 16 vCPUs (AMD EPYC, Intel Xeon).", "PBEsol relaxation of the defect in the dipole's cell, with a search for lower electronic states, in our DFT code, 4 runs (610 atoms): 133 to 153 s each on one H100.", "PBEsol single point of the host alone in the dipole's cell, on a finer mesh, in our DFT code (609 atoms): 82 s on one H100.", "PBEsol single point of the defect in the dipole's cell, on a finer mesh, in our DFT code (610 atoms): 86 s on one H100.", "r²SCAN single point of the defect in the dipole's cell, with a search for lower electronic states, in our DFT code (610 atoms): 190 s on one H100.", "r²SCAN single point of the host alone in the dipole's cell, with a search for lower electronic states, in our DFT code (609 atoms): 190 s on one H200.", "RPBE single point of the defect in the dipole's cell, with a search for lower electronic states, in our DFT code (610 atoms): 104 s on one H100.", "RPBE single point of the host alone in the dipole's cell, with a search for lower electronic states, in our DFT code (609 atoms): 99 s on one H100.", "PBEsol relaxation of the host alone in the perfect supercell, with a search for lower electronic states, in our DFT code (216 atoms): 1,036 s on 8 vCPUs (AMD EPYC).", "PBEsol relaxation of the defect in the perfect supercell, with a search for lower electronic states, in our DFT code, 4 runs (217 atoms): 1,566 to 1,770 s each on 8 vCPUs (AMD EPYC).", "PBEsol single point of the host alone in the perfect supercell, on a finer mesh, in our DFT code (216 atoms): 25 s on one H200.", "PBEsol single point of the defect in the perfect supercell, on a finer mesh, in our DFT code (217 atoms): 27 s on one H100.", "r²SCAN single point of the defect in the perfect supercell, with a search for lower electronic states, in our DFT code (217 atoms): 2,417 s on 8 vCPUs (AMD EPYC).", "r²SCAN single point of the host alone in the perfect supercell, with a search for lower electronic states, in our DFT code (216 atoms): 1,299 s on 8 vCPUs (AMD EPYC).", "RPBE single point of the defect in the perfect supercell, with a search for lower electronic states, in our DFT code (217 atoms): 1,381 s on 8 vCPUs (AMD EPYC).", "RPBE single point of the host alone in the perfect supercell, with a search for lower electronic states, in our DFT code (216 atoms): 767 s on 8 vCPUs (AMD EPYC)."]}